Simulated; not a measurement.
{"solid": "Pt2B", "about": "A crystal that was tested as a rival to conductors in their atomic layer deposition. It may be unstable, or no solid at these temperatures. It was relaxed from a database's structure, with no shaking. No other forms were searched, so this needn't be the lowest or the usual one.", "method": "Plane-wave PAW DFT, with no Hubbard U or spin–orbit coupling. rev-vdW-DF2 made the structures, and the other functionals are single points on those. Each energy had a search for lower electronic states, and is extrapolated to no smearing. optB88-vdW is close kin to rev-vdW-DF2, so their agreement shows little, and RPBE has no dispersion, which leaves layered and molecular crystals strained or unbound. Every functional's thermal terms come from rev-vdW-DF2's harmonic phonons (by phonopy), at a fixed volume, with no electronic, magnetic or configurational entropy. Melting, sublimation and other changes of phase are ignored.", "lab_check": "This sort of solid hasn't been checked against measurements here.", "formation_in_eV_an_atom": {"from": "solid Pt and α-boron", "static_energy": {"rev-vdW-DF2": -0.168, "r²SCAN+rVV10": -0.185, "optB88-vdW": -0.149, "RPBE": -0.186}, "agreement_on_that": "The methods agree on the sign, and range over 0.04 eV an atom, or 22% of their mean.", "enthalpy_at_298_K": {"rev-vdW-DF2": -0.18, "r²SCAN+rVV10": -0.198, "optB88-vdW": -0.162, "RPBE": -0.198}, "free_energy_at_200_°C": {"rev-vdW-DF2": -0.202, "r²SCAN+rVV10": -0.219, "optB88-vdW": -0.183, "RPBE": -0.22}, "free_energy_at_300_°C": {"rev-vdW-DF2": -0.207, "r²SCAN+rVV10": -0.225, "optB88-vdW": -0.189, "RPBE": -0.225}, "free_energy_at_400_°C": {"rev-vdW-DF2": -0.213, "r²SCAN+rVV10": -0.23, "optB88-vdW": -0.194, "RPBE": -0.231}}, "in_rev-vdW-DF2": {"space_group": "P6_3/mmc (194)", "volume_in_Å³_an_atom": 12.88, "shortest_distances_in_Å": {"B–B": 2.932, "B–Pt": 2.193, "Pt–Pt": 2.788}, "structure": {"cell": {"a_Å": 2.932, "b_Å": 2.932, "c_Å": 10.379, "alpha": 90.0, "beta": 90.0, "gamma": 120.0}, "fractional_positions": "B 0.6667 0.3333 0.7500; B 0.3333 0.6667 0.2500; Pt 0.6667 0.3333 0.3843; Pt 0.3333 0.6667 0.6157; Pt 0.3333 0.6667 0.8843; Pt 0.6667 0.3333 0.1157"}, "phonons": {"atoms_in_the_supercell": 54, "highest_in_cm⁻¹_with_no_LO–TO_splitting": 545, "zero_point_energy_in_eV_an_atom": 0.041, "entropy_at_298_K_in_J/K_a_mole_of_formula_units": 102.1}}, "run_times": ["rev-vdW-DF2 relaxation of a crystal (6 atoms): 6 s on 16 vCPUs (AMD EPYC).", "rev-vdW-DF2 single point, with a search for lower electronic states (6 atoms): 10 s on 16 vCPUs (AMD EPYC).", "r²SCAN+rVV10 single point, with a search for lower electronic states (6 atoms): 16 s on 16 vCPUs (AMD EPYC).", "optB88-vdW single point, with a search for lower electronic states (6 atoms): 9 s on 16 vCPUs (AMD EPYC).", "RPBE single point, with a search for lower electronic states (6 atoms): 9 s on 16 vCPUs (AMD EPYC).", "rev-vdW-DF2 forces for phonopy's finite displacements, in the DFT code (54 atoms): 55 s on 16 vCPUs (AMD EPYC)."]}